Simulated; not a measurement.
{"reaction": "Co(acac)2 + Si2H6 → CoH(acac) + CH3C(O)CHC(CH3)OSiH2SiH3", "what": "Exchange of ligands in the gas: acac on Co changes places with H on the Si of Si2H6.", "abbreviations": {"acac": "acetylacetonate, C5H7O2"}, "about": "One reaction of two uncharged molecules in the gas. The first is a precursor for atomic layer or chemical vapour deposition, a fragment of one or the product of its earlier exchanges, and the other a co-reactant, etchant, by-product or radical that it may meet. Such reactions run where doses overlap, and are only analogues of those on a surface. The reaction was listed by rule, so the same pair may react faster in another way, and its molecules may never have been made. Each is taken as a monomer, though some, such as BH3 and many of Al's, dimerise. Formulas show which atoms are joined, and no multiple bonds.", "method": {"program": "PySCF 2.15.1, in Gaussian basis sets with density fitting. Elements beyond Kr have scalar-relativistic core potentials, and lighter ones no relativity.", "search": "The learned potential OrbMol-v2 searched each molecule's shapes, conformers and spins. It sought the path from random guesses with the bonds half made, and by drawing the free molecules together, and followed each saddle down on both sides. Isomers of one complex are taken to interconvert freely.", "structures": "The lowest few forms of each molecule and the lowest path's saddles were relaxed in ωB97X-D3(BJ), in def2-TZVP with def2-SVP on C and H. So were that path's intermediates, and the reactants' complex and the deepest one where the potential binds them by over 34 kJ/mol, in one whole spin. That functional also gave the harmonic vibrations (by finite differences), the dipoles, the Mayer bond orders and the Hirshfeld charges, whose free atoms are spherical, spin-restricted Hartree–Fock ones.", "energies": "Single points on those structures in def2-TZVPD, with no counterpoise correction. ωB97M-V is the main method, and each molecule has the spin that is lowest in it. Open shells are unrestricted, and so is a singlet saddle, pair's complex or molecule with a partly filled d shell, where ωB97X-D3(BJ) finds that lower. Those states were tested for stability only in that functional, from which the others start. The d⁰ molecules of Cr, Ru and Os were tested too, unless a doubt says otherwise, but are taken as open shells only where all four functionals prefer that by 8 kJ/mol or more, since exact exchange favours it. Other singlet molecules are restricted and untested. r²SCAN has no exact exchange, and usually puts barriers too low. Spin–orbit coupling is left out, but for the levels of free O, OH and halogen atoms, which are from separate first-order PBE0 runs in our DFT code.", "thermal_terms": "Ideal gases at 1 bar, of rigid rotors with unscaled harmonic vibrations, each in one conformer. The entropy of modes under about 100 cm⁻¹ is damped by Grimme's formula. All the methods share these terms.", "rates": "Transition-state theory from the free reactants over each saddle, with Eckart's tunnelling. That is in series with their meeting, as hard spheres 5 Å across, and with the products' parting, by detailed balance with such a meeting (or for a single product, with its falling apart at kT/h). They're forward rates, in the limit of high pressure, with any complex in a steady state. An error of 10 kJ/mol changes one eightfold at 300 °C. The shared entropies' error can be tenfold too, and isn't in the spread."}, "known_errors": ["Against measurements on small molecules, ωB97M-V missed three of our five marks. Its reaction enthalpies are off by 7 kJ/mol on average (8%) in 27 cases with no transition metal, which passed, and by 20 (24%) in 14 with one, which missed. Its 16 rates of abstraction are off threefold on average, which passed. Its 12 other rates are off twentyfold, and their changes between like cases by 106%, which missed. The worst are its only two of transition metals: Ti(NMe2)4 with NH3 is ten million times too slow, for no known reason, and Fe(CO)4 with H2, which changes spin, 20,000 times too fast. Its 20 activation energies are off by 7 kJ/mol (42%), which missed. In that order CCSD(T), which lacks that Ti case, is off by 6%, 16%, elevenfold, eightfold and 21%. Four more cases have no calculated rate. Nearly all the rates are of silanes and germanes, and none is of Mo, W, Ru, Rh or Ir, nor of an exchange between centres, a silylation, an addition to an oxo or a transfer of O.", "In 47 random cases with a rate, most of them small, a separate search from other random starts gave one over ten times higher in 1 (2%), by 300,000 times, and over ten times lower in 2.", "DFT refines only the potential's lowest saddle for a stage, unless that fails. "], "molecules": {"Co(acac)2": {"spin": "quartet", "reacting_bonds": ["Co–O 1.95 Å, order 0.48; summed over that group's 2 donor atoms, 0.97"], "charges_e": ["Co +0.43"], "dipole_D": 0.01, "symmetry_number": 4}, "Si2H6": {"spin": "singlet", "reacting_bonds": ["Si–H 1.49 Å, order 0.95"], "charges_e": ["Si +0.20"], "dipole_D": 0.0, "symmetry_number": 6}, "CoH(acac)": {"spin": "quartet", "reacting_bonds": ["Co–H 1.58 Å, order 0.98"], "charges_e": ["Co +0.37"], "dipole_D": 4.15, "symmetry_number": 1}, "CH3C(O)CHC(CH3)OSiH2SiH3": {"spin": "singlet", "reacting_bonds": ["Si–O 1.70 Å, order 0.93; summed over that group's 2 donor atoms, 1.09"], "charges_e": ["Si +0.28"], "dipole_D": 3.68, "symmetry_number": 1}}, "reaction_enthalpy_at_298_K_kJ_mol": {"ωB97M-V": 152.0, "PW6B95-D3(BJ)": 155.6, "PBE0-D3(BJ)": 159.3, "r²SCAN-D4": 163.6, "range": "11.6 kJ/mol, 7% of their mean size", "signs": "agree"}, "of_which_zero_point_kJ_mol": -1.0, "reaction_entropy_at_298_K_J_mol_K": 39.2, "ωB97M-V_reaction_free_energy_at_1_bar_kJ_mol": {"100 °C": 137.0, "200 °C": 132.6, "300 °C": 128.0, "400 °C": 123.4}, "paths": [{"whole_spin": "quartet", "tries": 288, "path": "The lowest that one search found. A lower one may exist.", "another_search": "Those tries were in two searches, and the other's path is 1.9 powers of ten slower at 300 °C in ωB97M-V.", "stages": [{"saddle_between": "the reactants' complex and the products' complex, by descents on the potential, whose saddle is like this one", "imaginary_mode_cm-1": "72i", "enthalpy_over_the_free_reactants_at_298_K_kJ_mol": {"ωB97M-V": 73.9, "PW6B95-D3(BJ)": 69.6, "PBE0-D3(BJ)": 72.6, "r²SCAN-D4": 68.3, "range": "5.6 kJ/mol, 8% of their mean size", "signs": "agree"}, "of_which_zero_point_kJ_mol": 5.9, "entropy_at_298_K_J_mol_K": -166.8, "parting": ["Co–O 2.01 Å, order 0.41; summed over that group's 2 donor atoms, 0.58", "Si–H 1.68 Å, order 0.51"], "forming": ["Co–H 1.72 Å, order 0.43", "Si–O 1.85 Å, order 0.58"], "other_bonds_between_the_two": ["Co–Si 2.80 Å, order 0.21"], "charge_on_the_first_reactants_atoms_e": 0.17, "spin_on_them": 2.91, "structure_Å": "Co 0.00 0.00 0.00; C -0.46 3.83 1.88; H 0.32 4.31 1.28; H -1.30 4.52 2.03; H -0.03 3.59 2.86; C -0.88 2.54 1.22; O 0.00 1.93 0.56; C -2.24 2.11 1.41; H -2.87 2.71 2.06; C -2.82 1.03 0.78; C -4.26 0.68 1.01; H -4.80 0.60 0.05; H -4.75 1.42 1.65; H -4.33 -0.31 1.49; O -2.13 0.32 -0.08; C 3.89 -1.61 0.38; H 4.45 -0.66 0.42; H 3.98 -1.99 -0.65; H 4.34 -2.33 1.07; C 2.43 -1.33 0.67; O 1.88 -0.47 -0.09; C 1.80 -2.03 1.72; H 2.41 -2.74 2.28; C 0.46 -1.90 2.11; C -0.06 -2.73 3.26; H -0.54 -2.07 4.00; H 0.73 -3.32 3.75; H -0.83 -3.41 2.87; O -0.40 -1.12 1.58; Si -2.28 -1.28 -1.00; H -0.72 -0.75 -1.37; H -3.53 -1.59 -0.22; H -2.77 -0.93 -2.36; Si -1.39 -3.45 -1.03; H -2.42 -4.46 -1.42; H -0.88 -3.86 0.31; H -0.25 -3.56 -1.98"}], "lowest_complexes_found": [{"what": "the products' complex", "enthalpy_over_the_free_reactants_at_298_K_kJ_mol": {"ωB97M-V": 67.7, "PW6B95-D3(BJ)": 72.8, "PBE0-D3(BJ)": 78.5, "r²SCAN-D4": 75.7, "range": "10.8 kJ/mol, 15% of their mean size", "signs": "agree"}, "entropy_at_298_K_J_mol_K": -154.6, "parting": ["Co–O 2.09 Å, order 0.23", "Si–H 5.05 Å, order 0.00"], "forming": ["Co–H 1.60 Å, order 0.97", "Si–O 1.70 Å, order 0.91; summed over that group's 2 donor atoms, 0.99"], "charge_on_the_first_reactants_atoms_e": 0.11, "spin_on_them": 2.93}]}], "rates": {"°C": [100, 200, 300, 400], "log10_rate_constant_cm3_per_molecule_and_s": {"ωB97M-V": [-28.8, -24.2, -21.9, -20.7], "PW6B95-D3(BJ)": [-29.3, -24.6, -21.7, -20.4], "PBE0-D3(BJ)": [-29.8, -25.0, -22.1, -20.6], "r²SCAN-D4": [-30.4, -25.5, -22.3, -20.4], "range": [1.6, 1.3, 0.6, 0.3]}, "ωB97M-V_log10_chance_per_collision": [-19.3, -14.8, -12.5, -11.3], "ωB97M-V_limited_at_300_°C_by": "a saddle", "ωB97M-V_tunnelling_factor_at_the_highest_saddle": [1.0, 1.0, 1.0, 1.0]}, "run_times": ["search over shapes, conformers and spins, with the learned potential OrbMol-v2 (29 atoms): 114 s on 16 vCPUs (Intel Xeon).", "ωB97X-D3(BJ) relaxations and vibrations, and single points in four functionals, in PySCF (29 atoms): 11,269 s on 16 vCPUs (Intel Xeon).", "search over shapes, conformers and spins, with the learned potential OrbMol-v2, 3 runs (8 to 21 atoms): 16 to 72 s each on 4 vCPUs (AMD EPYC, Intel Xeon).", "ωB97X-D3(BJ) relaxations and vibrations, and single points in four functionals, in PySCF (8 atoms): 60 s on 4 vCPUs (AMD EPYC).", "ωB97X-D3(BJ) relaxations and vibrations, and single points in four functionals, in PySCF, 2 runs (16 to 21 atoms): 1,073 to 2,475 s each on 8 vCPUs (AMD EPYC).", "search for a reaction's path, with the learned potential OrbMol-v2, 2 runs (37 atoms): 2,168 to 7,348 s each on 16 vCPUs (AMD EPYC).", "ωB97X-D3(BJ) saddle search and vibrations, and single points in four functionals, in PySCF, 2 runs (37 atoms): 17,567 to 52,568 s each on 32 vCPUs (AMD EPYC, Intel Xeon).", "ωB97X-D3(BJ) relaxation of a complex, its vibrations, and single points in four functionals, in PySCF, 2 runs (37 atoms): 10,065 to 15,715 s each on 32 vCPUs (AMD EPYC)."]}